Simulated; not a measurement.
{"formula": "Y2Ni3Al9", "space_group": "Cmcm", "property": "Bader charges", "method": {"name": "r²SCAN, with Bader's analysis of the density", "program": "our DFT code", "known_error": "In our tests on over 100 crystals, our DFT code's and VASP's mean charges of an element differed by 0.01 e in the median, and by about 0.3 e at most, in perchlorates, where our DFT code's match a calculation with all the electrons."}, "notes": ["Sites are numbered by element in the order of the structure's list, and are given only where an element's atoms differ by 0.05 e or more.", "A Bader charge is not an oxidation state: in a salt it's usually smaller, and in an alloy it also counts how the atoms share the space.", "Our own script averages the atoms' charges, and gives any maximum of the density on a bond between two like atoms of a non-metal or metalloid to those atoms.", "Electrons between the atoms, as in an electride, count as an atom's unless the density has a maximum there."], "values": {"mean_charges_e": {"Y": 1.4, "Ni": -3.01, "Al": 0.69}, "charges_of_unlike_sites_e": {"Ni1": -2.9, "Ni2": -3.07, "Al1": 0.33, "Al2": 0.9, "Al3": 0.54, "Al4": 0.75}, "mean_basin_volumes_Å3": {"Y": 15.5, "Ni": 25.2, "Al": 12.6}}, "structure": {"cell": {"a": 12.754, "b": 7.467, "c": 9.229}, "sites": [["Y", "8g", 0.16, 0.1689, 0.25], ["Ni", "4a", 0, 0, 0], ["Ni", "8e", 0.329, 0, 0], ["Al", "4c", 0, 0.8726, 0.25], ["Al", "8f", 0, 0.3322, 0.0429], ["Al", "8g", 0.1061, 0.5546, 0.25], ["Al", "16h", 0.1684, 0.1665, 0.5708]], "relaxed_in": "r²SCAN", "starting_structure": "a guess, made by putting other elements into another crystal's structure, and relaxing or resizing it with learned potentials"}, "ground_state": {"method": "r²SCAN", "program": "our DFT code", "energy_above_hull_meV_per_atom": 13, "magnetic_order": "none"}, "run_times": {"this_property": ["Our DFT code, r²SCAN single point with Bader charges (28 atoms, 192 k-points): 49 s on 16 vCPUs (AMD EPYC)."]}}